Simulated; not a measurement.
{"formula": "Co4AlS8", "space_group": "F-43m", "property": "Bader charges", "method": {"name": "r²SCAN, with Bader's analysis of the density", "program": "our DFT code", "known_error": "In our tests on over 100 crystals, our DFT code's and VASP's mean charges of an element differed by 0.01 e in the median, and by about 0.3 e at most, in perchlorates, where our DFT code's match a calculation with all the electrons."}, "notes": ["Sites are numbered by element in the order of the structure's list, and are given only where an element's atoms differ by 0.05 e or more.", "A Bader charge is not an oxidation state: in a salt it's usually smaller, and in an alloy it also counts how the atoms share the space.", "Our own script averages the atoms' charges, and gives any maximum of the density on a bond between two like atoms of a non-metal or metalloid to those atoms.", "Electrons between the atoms, as in an electride, count as an atom's unless the density has a maximum there."], "caution": "The crystal's structure or ground state is in some doubt; see the notes after the results.", "values": {"mean_charges_e": {"Co": 0.81, "Al": 2.32, "S": -0.69}, "charges_of_unlike_sites_e": {"S1": -0.97, "S2": -0.42}, "mean_basin_volumes_Å3": {"Co": 9.2, "Al": 5.5, "S": 21.8}}, "structure": {"cell": {"a": 9.532}, "sites": [["Co", "16e", 0.3793, 0.3793, 0.3793], ["Al", "4a", 0, 0, 0], ["S", "16e", 0.1369, 0.1369, 0.1369], ["S", "16e", 0.6104, 0.6104, 0.6104]], "relaxed_in": "r²SCAN", "starting_structure": "a guess, made by putting other elements into a structure that a learned potential had relaxed, and scaling its cell"}, "ground_state": {"method": "r²SCAN", "program": "our DFT code", "energy_above_hull_meV_per_atom": 59, "magnetic_order": "ferromagnetic"}, "notes_on_the_results": {"notes": ["The remaining notes are on the crystal's structure and ground state.", "DFT often gives a metal weak moments that the real one lacks, so this one's may not be real.", "The ground state's Fermi level lies less than 0.1 eV below a gap of about 0.9 eV, with 1 hole between them for every 13 atoms."]}, "run_times": {"this_property": ["Our DFT code, r²SCAN single point with Bader charges (13 atoms, 432 k-points, spin-polarised): 1.8 min on 4 vCPUs (AMD EPYC)."]}}